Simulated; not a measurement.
{"series": "Wet etching by HF₂⁻, with 2 further water molecules: SiF₃ bound to another Si through O", "what_changes": "the group that leaves", "about": "These values are gathered from the members' own records, and the series may have further members that aren't given here. A pair of members is compared in the methods that have both. The methods disagree on it if two put it in opposite orders, each by more than any stated margin, and it's otherwise too close to tell if one is within that margin. Signs are counted likewise. A percentage is null where the mean size is within the margin. Agreement between methods doesn't show that they're right.", "quantities": [{"quantity": "the free-energy barrier at 25 °C, in kJ/mol, as the largest rise from the separate reactants, their complex or an intermediate", "methods_and_checks": ["Each cluster is a free molecule, whose name gives the bond that breaks after a dash, or as atoms 1 and 2 of its SMILES, and one step's rate isn't a film's etch rate. The functionals' values are def2-TZVPD single points by PySCF 2.15.1, in SMD water unless another continuum is named, on B3LYP-D4's structures, which a learned potential proposed, and with B3LYP-D4's vibrations. Any CCSD(T) is Psi4 1.11's DLPNO, with MP2's correction to the basis limit and ωB97M-V's solvation. The separate reactants are the cluster alone, and the etchant with its waters, each at 1 mol/L but for water, which is pure. Every method's barrier is along the path whose top is the lowest found by ωB97M-V, though it may start from a minimum beside that path, and every method's highest free energy is on that same path, which needn't be the lowest by the other methods. These calculations missed their check against measurements. ωB97M-V's barriers are 13 kJ/mol (17%) off on average for molecules in water, and order 49 of 53 clearly different pairs rightly, but its differences are about as far off as the measured ones are large. Against films' etch rates it's 27 kJ/mol (30%) off for Si, Ge and their compounds, and 44 (54%) too low for metals' oxides. It orders only 24 of 35 clear pairs of films rightly, and wrongly makes nitride faster than silica in dilute HF, and Ge slower than Si in H₂O₂."], "members": [{"member": "SiF₃–OSiH₃", "note": "Associative. Its record lists a doubt.", "ωB97M-V": 35.6, "PBE0-D3(BJ)": 39.3, "r²SCAN-D4": 30.1, "LC-ωPBE-D3(BJ)": 41.6, "CCSD(T)": 40.6, "ωB97M-V in C-PCM": 38.8}, {"member": "SiF₃–OSi(OH)₃", "note": "Associative. Its record lists a doubt.", "ωB97M-V": 25.7, "PBE0-D3(BJ)": 34.4, "r²SCAN-D4": 26.4, "LC-ωPBE-D3(BJ)": 31.6, "ωB97M-V in C-PCM": 34.1}], "agreement": {"margin": 4.0, "all methods": {"on_each_member's_sign": {"agree": 2, "disagree": 0}, "on_each_pair's_order": {"agree": 0, "disagree": 0, "too_close_to_tell": 1}}, "PBE0-D3(BJ) against ωB97M-V": {"on_each_member's_sign": {"agree": 2, "disagree": 0}, "on_each_pair's_order": {"agree": 1, "disagree": 0}, "mean_difference": 6.2, "mean_absolute_difference_as_percent_of_the_mean_size": 20.2, "mean_absolute_difference_in_changes_between_members_as_percent_of_their_mean_size": 50.5}, "r²SCAN-D4 against ωB97M-V": {"on_each_member's_sign": {"agree": 2, "disagree": 0}, "on_each_pair's_order": {"agree": 0, "disagree": 0, "too_close_to_tell": 1}, "mean_difference": -2.4, "mean_absolute_difference_as_percent_of_the_mean_size": 10.1, "mean_absolute_difference_in_changes_between_members_as_percent_of_their_mean_size": 62.6}, "LC-ωPBE-D3(BJ) against ωB97M-V": {"on_each_member's_sign": {"agree": 2, "disagree": 0}, "on_each_pair's_order": {"agree": 1, "disagree": 0}, "mean_difference": 5.95, "mean_absolute_difference_as_percent_of_the_mean_size": 19.4, "mean_absolute_difference_in_changes_between_members_as_percent_of_their_mean_size": 1.0}, "ωB97M-V in C-PCM against ωB97M-V": {"on_each_member's_sign": {"agree": 2, "disagree": 0}, "on_each_pair's_order": {"agree": 1, "disagree": 0}, "mean_difference": 5.8, "mean_absolute_difference_as_percent_of_the_mean_size": 18.9, "mean_absolute_difference_in_changes_between_members_as_percent_of_their_mean_size": 52.5}}}, {"quantity": "the path's highest free energy above the separate reactants at 25 °C, in kJ/mol", "methods_and_checks": ["Each cluster is a free molecule, whose name gives the bond that breaks after a dash, or as atoms 1 and 2 of its SMILES, and one step's rate isn't a film's etch rate. The functionals' values are def2-TZVPD single points by PySCF 2.15.1, in SMD water unless another continuum is named, on B3LYP-D4's structures, which a learned potential proposed, and with B3LYP-D4's vibrations. Any CCSD(T) is Psi4 1.11's DLPNO, with MP2's correction to the basis limit and ωB97M-V's solvation. The separate reactants are the cluster alone, and the etchant with its waters, each at 1 mol/L but for water, which is pure. Every method's barrier is along the path whose top is the lowest found by ωB97M-V, though it may start from a minimum beside that path, and every method's highest free energy is on that same path, which needn't be the lowest by the other methods. These calculations missed their check against measurements. ωB97M-V's barriers are 13 kJ/mol (17%) off on average for molecules in water, and order 49 of 53 clearly different pairs rightly, but its differences are about as far off as the measured ones are large. Against films' etch rates it's 27 kJ/mol (30%) off for Si, Ge and their compounds, and 44 (54%) too low for metals' oxides. It orders only 24 of 35 clear pairs of films rightly, and wrongly makes nitride faster than silica in dilute HF, and Ge slower than Si in H₂O₂."], "members": [{"member": "SiF₃–OSiH₃", "ωB97M-V": 35.6, "PBE0-D3(BJ)": 39.3, "r²SCAN-D4": 30.1, "LC-ωPBE-D3(BJ)": 41.6, "CCSD(T)": 40.6, "ωB97M-V in C-PCM": 38.8}, {"member": "SiF₃–OSi(OH)₃", "ωB97M-V": 18.1, "PBE0-D3(BJ)": 18.2, "r²SCAN-D4": 8.1, "LC-ωPBE-D3(BJ)": 25.2, "ωB97M-V in C-PCM": 16.2}], "agreement": {"margin": 4.0, "all methods": {"on_each_member's_sign": {"agree": 2, "disagree": 0}, "on_each_pair's_order": {"agree": 1, "disagree": 0}}, "PBE0-D3(BJ) against ωB97M-V": {"on_each_member's_sign": {"agree": 2, "disagree": 0}, "on_each_pair's_order": {"agree": 1, "disagree": 0}, "mean_difference": 1.9, "mean_absolute_difference_as_percent_of_the_mean_size": 7.1, "mean_absolute_difference_in_changes_between_members_as_percent_of_their_mean_size": 20.6}, "r²SCAN-D4 against ωB97M-V": {"on_each_member's_sign": {"agree": 2, "disagree": 0}, "on_each_pair's_order": {"agree": 1, "disagree": 0}, "mean_difference": -7.75, "mean_absolute_difference_as_percent_of_the_mean_size": 28.9, "mean_absolute_difference_in_changes_between_members_as_percent_of_their_mean_size": 25.7}, "LC-ωPBE-D3(BJ) against ωB97M-V": {"on_each_member's_sign": {"agree": 2, "disagree": 0}, "on_each_pair's_order": {"agree": 1, "disagree": 0}, "mean_difference": 6.55, "mean_absolute_difference_as_percent_of_the_mean_size": 24.4, "mean_absolute_difference_in_changes_between_members_as_percent_of_their_mean_size": 6.3}, "ωB97M-V in C-PCM against ωB97M-V": {"on_each_member's_sign": {"agree": 2, "disagree": 0}, "on_each_pair's_order": {"agree": 1, "disagree": 0}, "mean_difference": 0.65, "mean_absolute_difference_as_percent_of_the_mean_size": 9.5, "mean_absolute_difference_in_changes_between_members_as_percent_of_their_mean_size": 29.1}}}]}